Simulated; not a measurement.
{"material": "amorphous Si₆₉Y₃₁ oxynitride with 29% N", "family": "silicate, aluminate and oxynitride glasses", "design": {"Al": 0, "Mg": 0, "Sr": 0, "La": 0, "Y": 31, "Sc": 0, "Ta": 0, "Ti": 0, "nitrogen": 29}, "nominal_atomic_percent": {"Si": 26.42, "Y": 11.87, "O": 43.81, "N": 17.89}, "method": "One small cell of this glass, which a learned potential quenched from the melt. r²SCAN in the DFT code relaxed the atoms without spin, in a cell whose volume the potential had set, and HSE06 was run on the result. A gap lies between a cell's highest filled and lowest empty levels at Γ, so tail and defect states count. The formation energy is from the elements' crystals and O₂ and N₂ molecules, with no correction. The quench is many orders of magnitude faster than any real melt's, and the glass has no hydrogen or pores, so a deposited film may be denser or lighter. This composition may crystallise, unmix or lose nitrogen when it is really melted.", "check_against_measurements": "None of these values has been checked against measurements.", "atoms_in_the_cell": {"N": 14, "O": 36, "Si": 21, "Y": 10}, "shows_crystalline_order": false, "formation_energy_ev_per_atom": -2.638, "r2scan_gap_ev": 3.578, "hse06_gap_ev": 4.516, "relaxation": {"converged": true, "steps": 6, "energy_change_ev": -0.138, "largest_force_left_ev_per_angstrom": 0.027}, "structure_from_the_learned_potential": {"cubic_cell_side_angstrom": 10.195, "positions_angstrom": {"N": [[6.17, 4.051, 8.566], [2.342, 4.983, 5.695], [7.473, 4.169, 3.074], [2.481, 9.095, 1.767], [4.475, 0.97, 4.948], [8.763, 8.415, 4.792], [5.43, 8.799, 3.87], [4.528, 5.775, 7.058], [5.418, 6.002, 3.992], [7.143, 0.39, 5.428], [5.973, 1.518, 2.37], [3.071, 6.841, 0.136], [3.9, 2.894, 7.152], [9.832, 3.86, 1.858]], "O": [[3.401, 1.964, 2.576], [2.077, 2.01, 5.264], [7.285, 6.419, 7.609], [4.646, 2.333, 9.838], [9.863, 5.877, 6.415], [0.586, 5.722, 10.008], [5.146, 8.969, 6.552], [9.524, 5.981, 3.531], [8.199, 0.003, 2.834], [7.573, 7.388, 2.642], [4.078, 9.328, 9.939], [2.519, 6.714, 3.311], [7.008, 4.303, 5.721], [0.261, 9.56, 7.201], [8.299, 1.767, 0.921], [2.439, 7.961, 7.112], [5.231, 7.534, 1.68], [9.801, 0.794, 4.644], [0.208, 2.988, 9.875], [0.818, 1.334, 1.53], [5.622, 6.703, 9.424], [7.754, 9.583, 7.844], [5.007, 3.496, 4.027], [2.05, 8.985, 4.351], [1.621, 9.168, 9.314], [6.651, 9.858, 0.609], [2.604, 0.527, 7.279], [0.165, 8.117, 2.61], [2.629, 4.621, 8.647], [8.445, 1.962, 7.308], [4.926, 5.014, 1.241], [8.348, 4.665, 9.868], [5.964, 1.268, 7.85], [2.425, 4.342, 1.025], [0.365, 3.621, 7.105], [10.095, 3.859, 4.581]], "Si": [[9.816, 4.512, 0.255], [9.119, 4.428, 3.33], [4.817, 1.953, 3.514], [3.366, 1.592, 6.164], [9.037, 7.504, 3.401], [6.02, 7.359, 3.193], [2.687, 8.555, 0.179], [5.58, 9.805, 5.215], [5.18, 2.695, 8.317], [7.289, 0.679, 1.701], [8.479, 10.049, 4.441], [2.199, 5.43, 9.992], [1.787, 9.279, 7.674], [9.832, 2.317, 1.123], [1.783, 8.117, 2.979], [0.667, 4.681, 5.875], [4.707, 6.463, 0.571], [5.863, 5.675, 8.042], [3.321, 4.591, 7.074], [7.371, 0.796, 7.09], [6.358, 4.574, 4.287]], "Y": [[1.592, 0.737, 3.508], [8.329, 4.286, 7.424], [2.6, 2.344, 0.315], [3.688, 7.275, 5.518], [5.854, 8.99, 8.745], [4.707, 9.754, 1.853], [6.601, 3.64, 0.836], [0.296, 1.546, 6.576], [8.981, 7.82, 6.883], [3.353, 4.784, 3.138]]}}, "structure_relaxed_by_dft": {"cubic_cell_side_angstrom": 10.195, "positions_angstrom": {"N": [[6.152, 4.056, 8.576], [2.324, 4.983, 5.696], [7.473, 4.217, 3.044], [2.493, 9.083, 1.762], [4.452, 0.946, 4.934], [8.764, 8.42, 4.794], [5.437, 8.787, 3.857], [4.518, 5.785, 7.062], [5.396, 5.992, 3.994], [7.126, 0.402, 5.411], [5.972, 1.492, 2.39], [3.078, 6.842, 0.129], [3.92, 2.916, 7.107], [9.837, 3.878, 1.864]], "O": [[3.4, 2.005, 2.609], [2.055, 1.985, 5.283], [7.249, 6.453, 7.596], [4.594, 2.311, 9.803], [9.845, 5.89, 6.408], [0.599, 5.718, 9.979], [5.149, 8.968, 6.543], [9.548, 6.002, 3.555], [8.216, 10.18, 2.836], [7.578, 7.363, 2.655], [4.113, 9.284, 9.924], [2.493, 6.695, 3.259], [7.014, 4.313, 5.705], [0.289, 9.56, 7.185], [8.295, 1.781, 0.95], [2.452, 7.952, 7.131], [5.235, 7.522, 1.682], [9.793, 0.8, 4.662], [0.245, 2.961, 9.913], [0.801, 1.326, 1.587], [5.628, 6.696, 9.434], [7.74, 9.605, 7.814], [5.02, 3.49, 4.047], [2.029, 8.95, 4.347], [1.633, 9.173, 9.308], [6.67, 9.861, 0.619], [2.634, 0.511, 7.271], [0.154, 8.129, 2.591], [2.625, 4.603, 8.649], [8.427, 1.982, 7.284], [4.927, 5.007, 1.22], [8.376, 4.646, 9.854], [5.948, 1.278, 7.828], [2.422, 4.367, 1.041], [0.347, 3.631, 7.108], [10.052, 3.874, 4.607]], "Si": [[9.841, 4.503, 0.254], [9.117, 4.456, 3.338], [4.833, 1.957, 3.532], [3.363, 1.587, 6.165], [9.039, 7.514, 3.399], [6.024, 7.343, 3.189], [2.701, 8.559, 0.166], [5.582, 9.799, 5.198], [5.166, 2.699, 8.304], [7.298, 0.672, 1.717], [8.469, 10.053, 4.451], [2.211, 5.431, 9.985], [1.807, 9.273, 7.665], [9.837, 2.317, 1.157], [1.767, 8.108, 2.967], [0.649, 4.688, 5.883], [4.709, 6.462, 0.57], [5.855, 5.674, 8.041], [3.314, 4.604, 7.063], [7.351, 0.818, 7.07], [6.358, 4.578, 4.278]], "Y": [[1.588, 0.711, 3.549], [8.31, 4.296, 7.396], [2.606, 2.357, 0.391], [3.682, 7.285, 5.518], [5.89, 8.929, 8.716], [4.717, 9.734, 1.851], [6.643, 3.681, 0.843], [0.275, 1.545, 6.6], [8.994, 7.825, 6.879], [3.374, 4.801, 3.163]]}}, "run_times": ["a learned potential's quench at 7 K/ps in LAMMPS, 4 melts to a run, 4 runs (397 to 402 atoms): 4,576 to 4,614 s each on 4 vCPUs (AMD EPYC).", "a learned potential's quench of 6 small cells in LAMMPS (81 atoms): 184 s on 4 vCPUs (AMD EPYC).", "r²SCAN relaxation, 6 runs (81 atoms): 26 to 45 s each on 16 vCPUs (AMD EPYC, Intel Xeon).", "r²SCAN single point, 6 runs (81 atoms): 5 to 21 s each on 16 vCPUs (AMD EPYC, Intel Xeon).", "HSE06 single point, 6 runs (81 atoms): 13 to 42 s each on 16 vCPUs (AMD EPYC, Intel Xeon)."]}